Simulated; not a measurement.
{"formula": "CsScThSe5", "space_group": "Cmcm", "property": "Bader charges", "method": {"name": "r²SCAN+rVV10, with Bader's analysis of the density", "program": "our DFT code", "known_error": "In our tests on over 100 crystals, our DFT code's and VASP's mean charges of an element differed by 0.01 e in the median, and by about 0.3 e at most, in perchlorates, where our DFT code's match a calculation with all the electrons."}, "notes": ["Sites are numbered by element in the order of the structure's list, and are given only where an element's atoms differ by 0.05 e or more.", "A Bader charge is not an oxidation state: in a salt it's usually smaller, and in an alloy it also counts how the atoms share the space.", "Our own script averages the atoms' charges, and gives any maximum of the density on a bond between two like atoms of a non-metal or metalloid to those atoms.", "The values leave out spin–orbit coupling.", "The remaining notes are on the crystal's structure and ground state.", "The gap in r²SCAN+rVV10 is typically 20 to 30% too narrow, by our tests."], "structure": {"cell": {"a": 4.101, "b": 21.636, "c": 10.642}, "sites": [["Cs", "4c", 0, 0.1585, 0.25], ["Sc", "4a", 0, 0, 0], ["Th", "4c", 0, 0.3797, 0.25], ["Se", "4c", 0, 0.9784, 0.25], ["Se", "8f", 0, 0.2057, 0.6378], ["Se", "8f", 0, 0.4169, 0.5187]], "relaxed_in": "r²SCAN+rVV10", "starting_structure": "a guess, made by putting other elements into another crystal's structure, and relaxing or resizing it with learned potentials"}, "values": {"mean_charges_e": {"Cs": 0.8, "Sc": 1.82, "Th": 2.2, "Se": -0.96}, "charges_of_unlike_sites_e": {"Se1": -1.21, "Se2": -0.6, "Se3": -1.2}, "mean_basin_volumes_Å3": {"Cs": 36.0, "Sc": 10.9, "Th": 20.8, "Se": 33.6}}, "ground_state": {"method": "r²SCAN+rVV10", "program": "our DFT code", "energy_above_hull_meV_per_atom": 0, "magnetic_order": "none"}, "run_times": {"this_property": ["Our DFT code, r²SCAN+rVV10 single point with Bader charges (16 atoms, 80 k-points): 88 s on 4 vCPUs (Intel Xeon)."]}}